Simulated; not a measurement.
{"formula": "HfMnNi6", "space_group": "P4/mmm", "property": "magnetocrystalline anisotropy and orbital moments", "method": {"name": "r²SCAN with spin–orbit coupling, in the projected form, by second variation, summed by tetrahedra", "program": "dft", "known_error": "On 20 ferromagnetic metals in our tests, given their measured structures and orders, it had the measured easy direction for 16 and the anisotropy constant within a factor of two for 10, but another order can reverse its sign. r²SCAN has no unique form for spins that can tilt. On 60 random magnets with small cells, in the DFT code but with smearing, older PAW data and coarser k-meshes, the spin–orbit part in its multicollinear form, which we trust less, differed from the projected form's by a median of 21%, and had the other sign for 6. In the projected form, second variation came within 10% of self-consistent runs for 56 of the 58 of those that had both."}, "notes": ["With so heavy an element, second variation can be a third off a self-consistent result.", "The anisotropy is for 0 K, and includes the dipolar energy. We haven't tested the orbital moments against measurements.", "An element's sites are numbered as they come in the structure.", "The remaining notes are on the crystal's structure and ground state.", "r²SCAN can give a metal moments that are too large, or that the real one lacks, and can choose the wrong order."], "values": {"anisotropy_constant_MJ_per_m3": -0.36, "anisotropy_energy_meV_per_magnetic_atom": -0.11, "easy_plane_at_right_angles_to": "c", "direction_is_clear_of_the_k_point_error": true, "field_that_turns_it_out_of_the_plane_T": 1.2, "spin_magnetisation_T": 0.72, "orbital_moments_μB": {"spins along c": {"Hf": -0.001, "Mn": 0.017, "Ni1": 0.002, "Ni2": 0.034, "Ni3": 0.025}, "spins along a": {"Hf": -0.002, "Mn": 0.016, "Ni1": 0.008, "Ni2": 0.037, "Ni3": 0.023}}}, "structure": {"cell": {"a": 3.638, "c": 7.227}, "sites": [["Hf", "1a", 0, 0, 0], ["Mn", "1b", 0, 0, 0.5], ["Ni", "1c", 0.5, 0.5, 0], ["Ni", "1d", 0.5, 0.5, 0.5], ["Ni", "4i", 0, 0.5, 0.2604]], "relaxed_in": "r²SCAN", "starting_structure": "a guess, made by putting other elements into a known structure and scaling its cell"}, "ground_state": {"method": "r²SCAN", "program": "dft", "energy_above_hull_meV_per_atom": 42, "magnetic_order": "ferromagnetic"}, "notes_on_the_results": {"notes": ["Spin–orbit coupling is added to the collinear state by second variation. In r²SCAN the spin moments within atomic spheres are Hf −0.09, Mn 3.71, Ni1 0.10, Ni2 0.68, Ni3 0.46 μB. The magnetic atoms are taken to be those of Mn and Ni2.", "The spins lie in the plane at right angles to c. Along c they cost 0.106 meV per magnetic atom more, so K = −0.356 MJ/m³, to within about 0.034 from the k-points and how they are summed.", "In meV per magnetic atom, the energy along a less that along c is made of −0.047 from spin–orbit coupling in second variation with smearing, −0.013 from removing the smearing and −0.046 from the dipolar fields between the atoms (without a sample's shape). Half the change in each element's spin–orbit energy is Hf −0.057, Mn +0.016, Ni +0.018. That splits what two elements cause together equally between them, and would add up to the first part if second order were exact. Here the shares add up to −0.023, which is far from it, so they are at best a rough guide to which element causes the anisotropy.", "Orbital moments are means over a site's atoms, projected on orthogonalised (Löwdin) atomic orbitals, in second variation, and positive where parallel to the atom's spin.", "As a magnet it has no easy axis, and so no magnetic hardness.", "The dipolar part is summed over the spin density of the run without spin–orbit coupling. It leaves out each atom's field on itself, taking an atom to be all the points that lie nearest to it.", "In its projected form, r²SCAN sees the spin density only along the direction that is being tested, so a tilt of the spins away from that direction has no exchange field.", "By the DFT code's own check, second variation's spin–orbit part may be off even in sign, through terms of higher order in the coupling or too coarse a k-mesh.", "The finest k-mesh has 3,456 points. The directions' energies are summed on it by tetrahedra, which have no smearing but converge more slowly with the k-mesh. The density, the spin and orbital moments and the elements' shares have a Gaussian smearing of 0.1 eV. The PAW data and the cutoff, of 528 eV, are the defaults of the DFT code."]}, "run_times": {"this_property": ["r²SCAN single point (8 atoms, 432 k-points, spin-polarised): 22 s on 4 vCPUs (Intel Xeon).", "NumPy and SciPy, dipolar sum over the spin density: 4 s on 4 vCPUs (Intel Xeon).", "r²SCAN single point with force-theorem magnetic anisotropy, continued from the converged state (8 atoms, 432 k-points, 3,456-point k-mesh for the non-self-consistent bands, spin-polarised): 3.2 min on 4 vCPUs (Intel Xeon).", "Together these used 14 vCPU-minutes."]}}